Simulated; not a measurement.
{"material": "Pnma HfSi(001) on P-3m1 CaCd₂As₂(0001)", "family": "metals on semiconductors and insulators", "design": {"substrate": "CaCd2As2", "film": "HfSi", "fit": 1}, "method": "One abrupt interface between two stoichiometric slabs in vacuum, at 0 K, with the film strained to the substrate. Each crystal was relaxed beforehand in r²SCAN+rVV10 in VASP. The learned potential PET-MAD ranked its faces and endings, and with D3 chose the arrangement, and but for a ferromagnet set the film's thinning and inner displacements and each slab's far face, which DFT holds as they are. r²SCAN+rVV10 in our DFT code (PAW, 480 eV, dipole correction) relaxed up to 6 Å on each side of the interface, and the same atoms of each slab alone, for up to three pairs of endings. The values are those of the pair with the highest work of separation less what its two cuts cost in the potential. Band edges are those of the unstrained bulk crystals in HSE06, plus any spin–orbit shift from r²SCAN in VASP, lined up by the atoms' potentials in each slab's middle, and followed to the interface along any field there.", "check_against_measurements": {"summary": "The barriers were compared with published measurements on 249 pairs, whatever face was measured and with a pair's two barriers related by its measured gap, and were 0.45 eV off for electrons and 0.53 for holes (root mean square), with the largest misses on wide gaps. Their differences between two substrates under one metal beat predicting none, though for electrons only narrowly without the gaps of over 5 eV, but those between two metals on one substrate didn't: they were 0.44 eV off against 0.38, though 70% of those measured at 0.2 eV or more had the right sign. The works were compared with those of 62 pairs, mostly from liquid drops on ceramics or glass and then raised by 28% (the median by which the solid metals' calculated surface energies exceed their liquids' measured surface tensions), and were 0.76 J/m² too high on average, most of all on nitrides, SiC and diamond, and their differences were worse than predicting none (1.04 against 0.54 J/m²). The dipole is unchecked. Where two metals' barriers were calculated to differ by 0.65 eV or more, the measured difference was typically a third of that, so a ranking of metals is the calculation's, and may not hold in real contacts. The 25 electron barriers that were calculated at 0.6 eV or less, with 1.5 eV or more for holes, were 0.5 eV too low on average. About a fifth of the library was added after this comparison: most of its magnets, ordered alloys and semimetals, every crystal of over 24 atoms, and those with Pr, Nd or a noble gas. Eleven electron barriers with those metals, seven of them Cr's, were then 0.77 eV off, or 0.43 without Cr on BN, which was 2.2 eV too low. Three more were stopped unfinished.", "properties": {"electron barrier": {"bar": "missed, with an error in a change of substrate of 0.63 eV, against a bar of 0.40 and 1.31 for predicting no change", "least_change_taken_as_resolved": "0.65 eV"}, "hole barrier": {"bar": "missed, with an error in a change of substrate of 0.80 eV, against a bar of 0.40 and 1.71 for predicting no change", "least_change_taken_as_resolved": "0.8 eV"}}, "failed": {"a barrier's change between two metals on one substrate": "an error of 0.44 eV, against a bar of 0.40 and 0.38 for predicting no change", "work of separation": "an error in a change of 1.04 J/m², against a bar of 0.45 and 0.54 for predicting no change"}}, "known_limit": "Against measurements of liquid metals on crystals with a gap, this method's works of separation did worse than predicting no change. They are those of ideal, clean faces, and can be many times the measured ones, above all on diamond, SiC and nitrides.", "warnings": ["Nothing tests whether the two crystals would react, or whether this interface could be grown. Other faces, endings or oxygen contents can give very different values."], "substrate": {"formula": "CaCd2As2", "space_group": "P-3m1", "lattice_lengths_A": [4.398, 4.398, 7.155], "face": "(0001)", "cells_in_the_ending": 1, "outer_planes_before_relaxing": "Cd, As at 0.9 Å, Ca at 2.6 Å", "hse06_gap_eV": 0.91, "spin_orbit_coupling_included": true, "bare_ionisation_energy_eV": 4.22, "bare_electron_affinity_eV": 3.32}, "film": {"formula": "HfSi", "space_group": "Pnma", "lattice_lengths_A": [6.853, 3.761, 5.218], "face": "(001)", "cells_in_the_ending": 1, "outer_planes_before_relaxing": "HfSi, HfSi at 1.3 Å, HfSi at 2.6 Å", "bare_work_function_eV": 3.76}, "fit": "2 cells of HfSi(001) on 3 of CaCd₂As₂(0001), with [1-10] along [1-100], in 50.2 Å² and 100 atoms; the film is strained by +1.3% and −3.8% in the plane and +0.5% along its normal", "values": {"electron_barrier_eV": 0.47, "hole_barrier_eV": 0.44, "work_of_separation_J_per_m2": 1.48, "shortest_distance_across_A": 2.57, "interface_dipole_eV": -0.02}, "standard_errors": {}, "definitions": {"electron_barrier_eV": "The substrate's conduction edge less the Fermi level.", "hole_barrier_eV": "The Fermi level less the substrate's valence edge.", "work_of_separation_J_per_m2": "The energy to part the interface into two relaxed slabs, with the film still strained.", "shortest_distance_across_A": "The shortest distance between an atom of the substrate and one of the film.", "interface_dipole_eV": "How far joining raises the film's levels against the substrate's, from where a common vacuum level puts them."}, "search": ["the learned potential PET-MAD, with D3's dispersion, relaxed 32 placings, and has a work of separation of 1.65 J/m² for this one", "CaCd₂As₂ ends, before relaxing and in one cell of its face, in Cd, As at 0.9 Å, Ca at 2.6 Å", "HfSi ends, before relaxing and in one cell of its face, in HfSi, HfSi at 1.3 Å, HfSi at 2.6 Å"], "other_endings": [], "bonding": "shortest distance across 2.57 Å (Si–Cd, the film's atom first); contacts within 1.17 times their covalent radii and 0.7 Å of both atoms' shortest: Si–Cd 8.0 per nm² at 2.57–2.95 Å, Hf–As 4.0 per nm² at 2.78–2.89 Å, Hf–Cd 10.0 per nm² at 3.00–3.49 Å", "structure": {"cell_A": [[0.0, 7.617, 0.0], [-6.597, -3.808, 0.0], [0.0, 0.0, 53.76]], "symbols": "Cd As Ca As Cd Cd As Ca As Cd Cd As Ca As Cd Cd As Ca As Cd Cd As Ca As Cd Cd As Ca As Cd Cd As Ca As Cd Cd As Ca As Cd Cd As Ca As Cd Cd As Ca As Cd Cd As Ca As Cd Cd As Ca As Cd Hf Si Si Hf Hf Si Si Hf Hf Si Si Hf Hf Si Si Hf Hf Si Si Hf Hf Si Si Hf Hf Si Si Hf Hf Si Si Hf Hf Si Si Hf Hf Si Si Hf", "substrate_atoms": 60, "positions_from_the_learned_potential_A": [[-2.2, 1.27, 6.8], [-4.4, 2.54, 7.37], [-4.4, 0.0, 9.18], [-2.2, 1.27, 10.86], [-4.4, 2.54, 11.77], [-2.2, 1.27, 13.68], [-4.4, 2.54, 14.62], [-4.4, 0.0, 16.3], [-2.2, 1.27, 17.99], [-4.4, 2.54, 18.93], [-2.2, 1.27, 20.83], [-4.4, 2.54, 21.77], [-4.4, 0.0, 23.46], [-2.2, 1.27, 25.14], [-4.4, 2.54, 26.08], [-2.2, 1.27, 27.99], [-4.4, 2.54, 28.88], [-4.46, 0.07, 30.58], [-2.19, 1.29, 31.97], [-4.02, 2.0, 33.74], [-4.4, -2.54, 6.8], [-0.0, 2.54, 7.37], [-6.59, -3.8, 9.18], [-4.4, -2.54, 10.86], [0.0, 2.54, 11.77], [-4.4, -2.54, 13.68], [0.0, 2.54, 14.62], [0.0, 0.0, 16.3], [-4.4, -2.54, 17.99], [0.0, 2.54, 18.93], [-4.4, -2.54, 20.83], [0.0, 2.54, 21.77], [0.0, 0.0, 23.46], [-4.4, -2.54, 25.14], [0.0, 2.54, 26.08], [-4.4, -2.54, 27.99], [-6.59, -1.27, 28.93], [-6.53, 3.75, 30.61], [-4.37, 4.78, 32.46], [-0.05, 2.55, 33.04], [-0.0, 5.08, 6.8], [-2.2, -1.27, 7.37], [-2.2, 3.81, 9.18], [-0.0, 5.08, 10.86], [-2.2, 6.35, 11.77], [0.0, 5.08, 13.68], [-2.2, 6.35, 14.62], [-2.2, 3.81, 16.3], [0.0, 5.08, 17.99], [-2.2, 6.35, 18.93], [0.0, 5.08, 20.83], [-2.2, 6.35, 21.77], [-2.2, 3.81, 23.46], [0.0, 5.08, 25.14], [-2.2, 6.35, 26.08], [0.0, 5.08, 27.99], [-2.21, -1.27, 28.92], [-2.23, 3.81, 30.55], [-6.52, 1.4, 32.69], [-2.36, -1.21, 32.81], [-5.59, 0.04, 46.84], [-1.53, 4.42, 46.96], [-6.43, -2.32, 45.88], [-3.85, 4.63, 45.69], [-1.07, 3.62, 44.34], [-5.08, -0.86, 44.32], [-3.44, 3.92, 43.11], [-6.02, -3.04, 43.08], [-5.52, -0.1, 41.75], [-1.5, 4.38, 41.69], [-6.45, -2.29, 40.52], [-3.87, 4.67, 40.46], [-1.08, 3.63, 39.13], [-5.09, -0.84, 39.09], [-3.43, 3.92, 37.86], [-6.0, -3.07, 37.91], [-5.5, -0.14, 36.5], [-1.51, 4.36, 36.41], [-6.49, -2.35, 35.4], [-3.93, 4.8, 35.17], [-2.3, 1.94, 46.84], [-4.83, 2.52, 46.96], [-3.13, -0.41, 45.88], [-0.55, 6.54, 45.69], [-4.36, 1.71, 44.34], [-1.78, 1.05, 44.32], [-0.14, 5.82, 43.11], [-2.72, -1.13, 43.08], [-2.22, 1.81, 41.75], [-4.8, 2.47, 41.69], [-3.15, -0.38, 40.52], [-0.57, 6.57, 40.46], [-4.36, 1.73, 39.12], [-1.78, 1.06, 39.1], [-0.13, 5.79, 37.87], [-2.71, -1.13, 37.87], [-2.2, 1.79, 36.55], [-4.78, 2.47, 36.43], [-3.11, -0.32, 35.29], [-0.53, 6.51, 35.21]], "relaxed_positions_A": [[-2.2, 1.27, 6.8], [-4.4, 2.54, 7.37], [-4.4, 0.0, 9.18], [-2.2, 1.27, 10.86], [-4.4, 2.54, 11.77], [-2.2, 1.27, 13.68], [-4.4, 2.54, 14.62], [-4.4, 0.0, 16.3], [-2.2, 1.27, 17.99], [-4.4, 2.54, 18.93], [-2.2, 1.27, 20.83], [-4.4, 2.54, 21.77], [-4.4, 0.0, 23.46], [-2.2, 1.27, 25.14], [-4.4, 2.54, 26.08], [-2.2, 1.27, 27.99], [-4.4, 2.54, 28.89], [-4.45, 0.06, 30.59], [-2.18, 1.28, 32.02], [-4.05, 2.0, 33.77], [-4.4, -2.54, 6.8], [-0.0, 2.54, 7.37], [-6.59, -3.8, 9.18], [-4.4, -2.54, 10.86], [0.0, 2.54, 11.77], [-4.4, -2.54, 13.68], [0.0, 2.54, 14.62], [0.0, 0.0, 16.3], [-4.4, -2.54, 17.99], [0.0, 2.54, 18.93], [-4.4, -2.54, 20.83], [0.0, 2.54, 21.77], [0.0, 0.0, 23.46], [-4.4, -2.54, 25.14], [0.0, 2.54, 26.08], [-4.4, -2.54, 27.99], [-6.59, -1.27, 28.93], [-6.54, 3.75, 30.63], [-4.37, 4.78, 32.42], [-0.02, 2.53, 33.1], [-0.0, 5.08, 6.8], [-2.2, -1.27, 7.37], [-2.2, 3.81, 9.18], [-0.0, 5.08, 10.86], [-2.2, 6.35, 11.77], [0.0, 5.08, 13.68], [-2.2, 6.35, 14.62], [-2.2, 3.81, 16.3], [0.0, 5.08, 17.99], [-2.2, 6.35, 18.93], [0.0, 5.08, 20.83], [-2.2, 6.35, 21.77], [-2.2, 3.81, 23.46], [0.0, 5.08, 25.14], [-2.2, 6.35, 26.08], [0.0, 5.08, 27.99], [-2.2, -1.27, 28.92], [-2.22, 3.8, 30.56], [-6.52, 1.38, 32.73], [-2.39, -1.23, 32.85], [-5.59, 0.04, 46.89], [-1.53, 4.43, 47.0], [-6.43, -2.31, 45.92], [-3.85, 4.64, 45.73], [-1.07, 3.62, 44.38], [-5.08, -0.85, 44.36], [-3.44, 3.92, 43.16], [-6.02, -3.03, 43.12], [-5.52, -0.09, 41.79], [-1.5, 4.38, 41.73], [-6.45, -2.28, 40.56], [-3.87, 4.67, 40.5], [-1.08, 3.65, 39.15], [-5.09, -0.82, 39.1], [-3.43, 3.94, 37.89], [-6.0, -3.05, 37.94], [-5.51, -0.13, 36.52], [-1.53, 4.38, 36.4], [-6.48, -2.34, 35.43], [-3.95, 4.8, 35.17], [-2.3, 1.95, 46.89], [-4.83, 2.52, 47.0], [-3.13, -0.41, 45.92], [-0.55, 6.54, 45.73], [-4.36, 1.72, 44.38], [-1.78, 1.05, 44.36], [-0.14, 5.83, 43.16], [-2.72, -1.13, 43.12], [-2.22, 1.81, 41.79], [-4.8, 2.48, 41.73], [-3.15, -0.38, 40.56], [-0.57, 6.57, 40.5], [-4.37, 1.75, 39.13], [-1.79, 1.07, 39.11], [-0.14, 5.81, 37.9], [-2.71, -1.13, 37.91], [-2.2, 1.78, 36.56], [-4.81, 2.5, 36.43], [-3.12, -0.34, 35.32], [-0.54, 6.55, 35.21]], "largest_force_eV_per_A": 0.076}, "run_times": ["structure search with the learned potential PET-MAD and D3 (100 atoms): 146 s on 16 vCPUs (AMD EPYC).", "r²SCAN+rVV10 potentials and edges of a bulk crystal in our DFT code (5 atoms): 4 s on 16 vCPUs (AMD EPYC).", "HSE06 band edges of a bulk crystal in our DFT code (5 atoms): 9 s on 16 vCPUs (AMD EPYC).", "r²SCAN+rVV10 relaxation of a slab in our DFT code, 3 runs (40 to 100 atoms): 67 to 806 s each on 16 vCPUs (AMD EPYC).", "r²SCAN+rVV10 single point of a slab in our DFT code, 3 runs (40 to 100 atoms): 55 to 516 s each on 16 vCPUs (AMD EPYC)."]}